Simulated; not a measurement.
{"property": "local vibrational modes of a defect", "host": "silicon", "formula": "Si", "defect": "Ga on a site of Si paired with an interstitial C", "symbol": "Ga_Si–C_i", "charge": "-1", "space_group_of_the_host": "Fd-3m", "series": ["Local modes of an interstitial C paired with another defect, in silicon", "Local modes of Ga_Si–C_i in silicon, by charge", "Local modes of Ga_Si–C_i(-1) across hosts"], "method": "Every value is calculated by DFT, and not measured, in the plane-wave PAW program VASP 6.6.1, and is in the meta-GGA r²SCAN unless it's under another method's name. The cell has 216 sites, on the lattice of r²SCAN in our DFT code, with one mean-value k-point, a cutoff of 500 eV and the PAW files C_GW_new, Ga_d_GW and Si. Its charge has a uniform background, and its forces no correction for that. Each run began with a rough one in PBEsol, from neutral atoms, whose mismatch in charge can set off a BRMIX warning there. The form and spin that it starts from were the lowest at this charge in HSE06, in a search of many sites, shapes and spins in our DFT code, on an earlier build, in which this charge is stable for some Fermi levels. That leaves out states whose carrier spreads into the host's bands. Such a search misses a lower form in about 4% of cases. r²SCAN relaxed that start, and moved the light atom (C#1) by ±0.02 Å along three axes. The other force constants began as the perfect supercell's in r²SCAN, with guessed springs for new bonds. Those that a local mode needs were then calculated, by further moves along it, until at least 95% of it lay along calculated moves. That analysis is by our own code. To compare methods, r²SCAN, the screened hybrid HSE06 and the GGAs PBEsol and RPBE were each set to relax the defect in a cell of 64 sites with one k-point, and to move it there along the highest of those modes, up to three (only the highest of a degenerate set), allowing for a small change in their shape. All keep that one lattice. Each method's own would change its values. There is no dispersion term, spin–orbit coupling, temperature or zero-point expansion of the lattice.", "lab_check": "For modes of heavier atoms, r²SCAN passed a check against 45 measured lines in semiconductors, with none in an oxide. It found no mode for one. Its harmonic values of the rest were 2.0% off on average and 9% at worst, and its changes between defects in one host were 8% off, with the right sign in 269 of the 270 that were over 3%. HSE06 was about 2% off, and PBEsol and RPBE 3 to 4% too low. Over both H and heavier atoms, 45 isotope shifts were 4.6% off. Most of the measured lines were read in abstracts, reviews and tables, and no mode in a gap of the host's bands was among them.", "known_error": "In four defects in silicon, a 2×2×2 k-mesh changed the local modes in this cell by at most 1.3%. But it changed the two of H beside Pt by 6% and 25%, and H beside Ag didn't converge on it, so a defect with a deep level and a soft bond can be much further off. Harder PAW files at 950 eV changed 115 defects' modes by 0.5% on average and 7% at most. Moving every atom changed three defects' by at most 0.2%. A mode near a band's edge can count as local in one cell and not in another, and one can be missed if it's weakly localised, above all in a gap, or if it lies mostly on a displaced neighbour. Under 1,000 cm⁻¹ HSE06's values, which come from its forces, are now and then rough. ", "definitions": "A local mode here lies outside the perfect crystal's phonon bands (over 1% above their top, or in a gap and 2.5% clear of them), and has at least 30% of its kinetic energy on the light atoms and their neighbours. The defect's other atoms may have modes of their own, which are given apart, and only where they were calculated and lie over 2% above the bands. The point group is that of the atoms within about 3 Å of the defect, to 0.05 Å. Modes that it makes degenerate are given as one, at their mean, since the cell's shape and its k-points can split them, and can lower the point group too. Wavenumbers are harmonic unless they're called anharmonic, and are for each element's commonest isotope. Whether a mode shows in infrared absorption or Raman scattering isn't calculated. A light atom's force constants and own wavenumbers are with every other atom held, along its three principal axes, and aren't lines of a spectrum. Its quartiles are those of the wavenumbers among which its kinetic energy along that axis is shared once all atoms move. Inside the host's bands these are rough, since they rest mostly on the perfect crystal's force constants, and are no sharp lines. A small v is a vacancy.", "notes": ["HSE06 has no value for a mode that may mix strongly with others in that method, or that it found unstable.", "PBEsol has no value for a mode that may mix strongly with others in that method, or that it found unstable.", "RPBE has no value for a mode that may mix strongly with others in that method, or that it found unstable."], "structure_in_r²SCAN": {"shape": "One C lies between the sites, with 3 Si at 1.75 to 1.81 Å. One Ga lies 0.32 Å from a 4-fold site of Si, with 4 Si at 2.40 to 2.59 Å. Those two atoms are 3.88 Å apart. Of the host's other atoms, these have drawn apart: Si–Si from 2.36 to 3.13 Å.", "point_group": "Cs", "atoms_Å": {"C#1": "0.000 0.000 0.000", "Si#2": "-0.388 -0.393 -1.660", "Si#3": "1.212 1.207 0.498", "Si#4": "-1.225 -1.228 0.518", "Ga#5": "-2.611 -2.616 -1.177"}, "largest_force_left_eV/Å": 0.007}, "electrons_in_r²SCAN": {"net_spin_μB": 0, "least_gap_within_one_spin_at_the_k_point_eV": 0.67, "energies_of_other_net_spins_above_it_unrelaxed_with_64_sites_and_one_k_point_eV": {"2 μB": 0.68}}, "top_of_the_host's_phonon_bands_in_r²SCAN": "519 cm⁻¹, from the force constants of a perfect cell of 216 sites.", "local_modes": [{"r²SCAN_wavenumber_cm⁻¹": 1074, "degeneracy": 1, "lies": "107% above the host's phonon bands", "shares_of_its_kinetic_energy": {"C#1": 0.83, "Si#3": 0.07, "Si#2": 0.07, "Si#4": 0.03}, "moves_for_a_longest_of_1": {"C#1": "-0.62 -0.62 -0.48", "Si#2": "0.04 0.04 0.18", "Si#3": "0.13 0.13 0.05", "Si#4": "0.09 0.09 -0.04"}, "changes_of_bonds_with_those_moves": {"C#1–Si#2": -0.92, "C#1–Si#3": 1.17, "C#1–Si#4": -0.83}, "direction_of_C#1's_move": "7° from a ⟨111⟩ direction", "isotopes_in_r²SCAN": [{"change": "¹³C in place of ¹²C at C#1", "wavenumber_cm⁻¹": 1039, "shift_cm⁻¹": -34.8}], "by_method_with_64_sites_and_one_k_point_cm⁻¹": {"r²SCAN": 1084, "HSE06": 1099, "PBEsol": 1060, "RPBE": 1064}, "methods'_range_as_%_of_their_mean": 3.6}, {"r²SCAN_wavenumber_cm⁻¹": 807, "degeneracy": 1, "lies": "55% above the host's phonon bands", "shares_of_its_kinetic_energy": {"C#1": 0.71, "Si#2": 0.2, "Si#4": 0.06, "Si#3": 0.02}, "moves_for_a_longest_of_1": {"C#1": "-0.36 -0.36 0.86", "Si#2": "-0.05 -0.06 -0.34", "Si#3": "0.08 0.08 0.03", "Si#4": "0.13 0.13 -0.07"}, "changes_of_bonds_with_those_moves": {"C#1–Si#2": 1.0, "C#1–Si#3": 0.37, "C#1–Si#4": -0.93}, "direction_of_C#1's_move": "24° from a ⟨111⟩ direction", "isotopes_in_r²SCAN": [{"change": "¹³C in place of ¹²C at C#1", "wavenumber_cm⁻¹": 785, "shift_cm⁻¹": -22.3}, {"change": "³⁰Si in place of ²⁸Si at Si#2", "wavenumber_cm⁻¹": 801, "shift_cm⁻¹": -5.5}], "by_method_with_64_sites_and_one_k_point_cm⁻¹": {"r²SCAN": 775, "HSE06": 790, "PBEsol": 740, "RPBE": 745}, "methods'_range_as_%_of_their_mean": 6.6}, {"r²SCAN_wavenumber_cm⁻¹": 528, "degeneracy": 1, "lies": "2% above the host's phonon bands", "motion": "It's mostly a motion of other atoms, with under a tenth of its kinetic energy on C#1.", "shares_of_its_kinetic_energy": {"Si#4": 0.25, "Si#3": 0.23, "Si#2": 0.11}, "moves_for_a_longest_of_1": {"C#1": "0.04 0.05 -0.39", "Si#2": "-0.04 -0.04 -0.66", "Si#3": "0.63 0.64 0.33", "Si#4": "-0.53 -0.55 0.64"}, "changes_of_bonds_with_those_moves": {"C#1–Si#2": 0.29, "C#1–Si#3": 1.0, "C#1–Si#4": 1.09}, "note": "In a cell of 64 sites with one k-point it changed its shape, or by over 6%, so its value is less sure, and the methods aren't compared on it."}], "light_atoms_in_r²SCAN": [{"atom": "C#1", "neighbours_Å": {"Si#2": 1.75, "Si#3": 1.782, "Si#4": 1.81}, "principal_axes": [{"axis": "0.63 0.63 0.45", "force_constant_eV/Å²": 42.7, "own_wavenumber_cm⁻¹": 983, "quartiles_cm⁻¹": [1070, 1070, 1070]}, {"axis": "0.32 0.32 -0.89", "force_constant_eV/Å²": 21.3, "own_wavenumber_cm⁻¹": 694, "quartiles_cm⁻¹": [410, 810, 810]}, {"axis": "0.71 -0.71 0.00", "force_constant_eV/Å²": 1.52, "own_wavenumber_cm⁻¹": 186, "quartiles_cm⁻¹": [90, 170, 230]}]}], "bonds_by_method_with_64_sites_and_one_k_point_Å": {"mean from C#1 to Si#2, Si#3 and Si#4": {"r²SCAN": 1.784, "HSE06": 1.78, "PBEsol": 1.796, "RPBE": 1.796}}, "host_crystal": {"primitive_cell_Å": ["0.0000 2.7221 -2.7221", "-2.7221 -2.7221 0.0000", "0.0000 2.7221 2.7221"], "supercell_matrices": {"216 sites": [[-3, -6, -3], [-3, 0, 3], [-3, 0, -3]], "64 sites": [[-2, -4, -2], [-2, 0, 2], [-2, 0, -2]]}}, "run_times": ["r²SCAN relaxation, force constants and local modes, in VASP, in the main cell (217 atoms): 4,021 s on 32 vCPUs (Intel Xeon).", "r²SCAN relaxation and displacements, in VASP, in the small cell (65 atoms): 647 s on 16 vCPUs (AMD EPYC).", "HSE06 relaxation and displacements, in VASP, in the small cell (65 atoms): 556 s on 16 vCPUs (Intel Xeon).", "PBEsol relaxation and displacements, in VASP, in the small cell (65 atoms): 149 s on 16 vCPUs (AMD EPYC).", "RPBE relaxation and displacements, in VASP, in the small cell (65 atoms): 180 s on 16 vCPUs (Intel Xeon).", "r²SCAN single point at another spin, in VASP, in the small cell (65 atoms): 72 s on 16 vCPUs (Intel Xeon)."]}